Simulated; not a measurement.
{"formula": "YNiZn", "space_group": "P-62m", "property": "plasma frequency and Fermi velocity", "method": {"name": "r²SCAN", "program": "The DFT code and BoltzTraP2 26.3.1", "known_error": "In our tests on 28 metals, its plasma frequencies missed the measured ones by 13% in the median and were mostly too high, most of all in the magnets Fe and FeSn, at 1.7 and 2.6 times the measured."}, "notes": ["BoltzTraP2 interpolated the bands from 720 irreducible k-points. The sums over the Fermi surface are at 300 K, without spin–orbit coupling. The plasma frequency is Drude's, unscreened. All electrons are taken to have one mean free path λ, which isn't calculated. Correlations that make electrons heavier are left out."], "caution": "The crystal's structure or ground state is in some doubt; see the notes after the results.", "values": {"plasma_frequency_eV": 3.8, "rms_fermi_velocity_1e5_m_per_s": 3.56, "resistivity_times_mean_free_path_1e-16_ohm_m2": 13.3, "lowest_plasma_frequency_eV": 3.17, "highest_plasma_frequency_eV": 4.83, "resistivity_times_mean_free_path_along_best_axis_1e-16_ohm_m2": 8.2, "resistivity_times_mean_free_path_along_worst_axis_1e-16_ohm_m2": 19.3}, "structure": {"cell": {"a": 6.995, "c": 3.742}, "sites": [["Y", "3f", 0.4101, 0, 0], ["Ni", "1a", 0, 0, 0], ["Ni", "2d", "1/3", "2/3", 0.5], ["Zn", "3g", 0.7603, 0, 0.5]], "relaxed_in": "r²SCAN", "starting_structure": "a guess, made by putting other elements into another crystal's structure, and relaxing or resizing it with learned potentials"}, "ground_state": {"method": "r²SCAN", "program": "dft", "energy_above_hull_meV_per_atom": 12, "magnetic_order": "none"}, "notes_on_the_results": {"notes": ["The plasma frequency is 3.17 eV in the ab plane and 4.83 along c, with a root mean square of 3.80. On their own k-mesh, these sums have 0.77 states per eV and atom at the Fermi level.", "The resistivity times λ is 19.3 × 10⁻¹⁶ Ω m² in the ab plane and 8.20 along c, with a harmonic mean of 13.3.", "The remaining notes are on the crystal's structure and ground state.", "The crystal lies 12 meV per atom above another structure of this formula, one built by analogy with a form of YPdZn, in space group Pnma."]}, "run_times": {"this_property": ["r²SCAN single point with band energies (9 atoms, 396 k-points, bands at 56 k-points): 31 s on 4 vCPUs (Intel Xeon).", "r²SCAN single point with band energies, 6 runs (9 atoms, 396 k-points): from 20 s (bands at 140 k-points) to 37 s (bands at 320 k-points) on 16 vCPUs (Intel Xeon), summing to 2.9 min.", "BoltzTraP2, band interpolation and Boltzmann transport, 4 runs (9 atoms, 6 bands): from 6 s (56 irreducible k-points) to 8 s (720 irreducible k-points) on 4 vCPUs, summing to 26 s.", "Together these used 50 vCPU-minutes."]}}